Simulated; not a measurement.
{"formula": "Ra2AsI", "space_group": "R-3m", "property": "band gap", "method": {"name": "HSE06, without phonons or spin–orbit coupling, but for the values that name the coupling", "program": "dft", "known_error": "In our tests on 150 semiconductors to which it gave 1 to 4 eV, HSE06 missed the measured gap by 0.3 eV on average, and was up to about 1 eV too narrow in ionic ones."}, "notes": ["The change that spin–orbit coupling makes to the gap is from HSE06 made self-consistent with it.", "In our tests on 16 gaps under 4 eV, HSE06 with the coupling was 0.2 eV narrower than measured on average, and it can be 1 eV narrower in an ionic crystal.", "Coordinates of k are in the reciprocal axes of the conventional cell.", "The remaining notes are on the crystal's structure and ground state.", "Nearly all the compounds of Ra from which the hull is built are copies of like elements' compounds, so a missing competing phase is likelier than usual."], "values": {"band_gap_eV": 1.86, "gap_type": "direct", "valence_top_at": "zone-boundary point k = (0, 0.5, 1)", "conduction_bottom_at": "zone-boundary point k = (0, 0.5, 1)", "least_direct_gap_eV": 1.86, "band_gap_with_spin_orbit_eV": 1.74, "least_direct_gap_with_spin_orbit_eV": 1.74}, "structure": {"cell": {"a": 4.948, "c": 25.495}, "sites": [["Ra", "6c", 0, 0, 0.2648], ["As", "3a", 0, 0, 0], ["I", "3b", 0, 0, 0.5]], "relaxed_in": "r²SCAN+rVV10", "starting_structure": "a guess, made by putting other elements into another crystal's structure, with its cell estimated from like compounds, by learned potentials and a fit to DFT's volumes"}, "ground_state": {"method": "r²SCAN+rVV10", "program": "dft", "energy_above_hull_meV_per_atom": 0, "band_gap_eV": 1.45, "band_gap_with_spin_orbit_eV": 1.34, "magnetic_order": "none"}, "run_times": {"this_property": ["HSE06 single point with band energies, 2 runs (4 atoms): 12 s (25 k-points, bands at 1 k-point) and 39 s (108 k-points, bands at 2 k-points) on 16 vCPUs (Intel Xeon).", "HSE06+SOC single point with band energies (4 atoms, 25 k-points, bands at 1 k-point): 3.8 min on 32 vCPUs (Intel Xeon).", "Together these used 2.2 vCPU-hours."]}}